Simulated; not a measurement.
{"formula": "RbK2Cu3Sb2", "space_group": "R-3m", "property": "orbital make-up of the electronic states", "method": {"name": "r²SCAN+rVV10, with Löwdin's projections of the states", "program": "our DFT code", "known_error": "In our tests on 61 crystals, our DFT code and VASP agreed within 0.05 eV on a centre and 1 point on a share nine times in ten, but another choice of orbitals often changes a share by 10 to 60% of itself, and typically moves a centre by 0.1 eV, or by 0.3 for an early metal's d and 0.7 for a metal's p."}, "notes": ["Our DFT code projects the states on free atoms' orbitals, made orthogonal by Löwdin's method, and our own script averages over energy, so counts and shares are approximate.", "A shell's centre is the mean energy of the middle 80% of its filled states, over all its element's atoms, and its marks are the means around their 10% and 90% points. Its count includes its share of the bonds, so a formally empty shell has one too.", "The shares of the highest filled and the lowest empty state are means over any states that are degenerate with them. Those within 0.3 eV can differ, since a flatter band nearby can outweigh that state.", "These states are calculated without spin–orbit coupling, which would split Rb 4p and Sb 5p.", "The remaining notes are on the crystal's structure and ground state.", "The gap in r²SCAN+rVV10 is typically 20 to 30% too narrow, by our tests."], "caution": "Some of these results are doubtful; see the notes after them.", "structure": {"cell": {"a": 5.981, "c": 21.735}, "sites": [["Rb", "3a", 0, 0, 0], ["K", "6c", 0, 0, 0.4157], ["Cu", "9d", 0.5, 0, 0.5], ["Sb", "6c", 0, 0, 0.2505]], "relaxed_in": "r²SCAN+rVV10", "starting_structure": "a guess, made by putting other elements into a known structure and scaling its cell"}, "values": {"filled_shells": {"Rb 4p": {"electrons_per_atom": 6.0, "centre_eV": -11.82, "lower_mark_eV": -11.9, "upper_mark_eV": -11.8}, "K 3p": {"electrons_per_atom": 6.0, "centre_eV": -14.3, "lower_mark_eV": -14.4, "upper_mark_eV": -14.2}, "Cu 3d": {"electrons_per_atom": 9.8, "centre_eV": -1.82, "lower_mark_eV": -2.6, "upper_mark_eV": -1.1}, "Sb 5s": {"electrons_per_atom": 1.7, "centre_eV": -8.56, "lower_mark_eV": -9.1, "upper_mark_eV": -5.0}, "Sb 5p": {"electrons_per_atom": 4.4, "centre_eV": -1.59, "lower_mark_eV": -3.3, "upper_mark_eV": -0.2}}, "shares_within_0.3_eV_of_the_valence_band_top_percent": {"Sb 5p": 57, "Cu 3d": 32, "the rest": 11}, "shares_within_0.3_eV_of_the_conduction_band_bottom_percent": {"Sb 5p": 7, "Cu 3d": 2, "Sb 5s": 1, "the rest": 90}, "shares_of_the_highest_filled_state_percent": {"Sb 5p": 73, "Cu 3d": 22, "the rest": 4}, "shares_of_the_lowest_empty_state_percent": {"Sb 5p": 12, "Sb 5s": 3, "the rest": 85}}, "ground_state": {"method": "r²SCAN+rVV10", "program": "our DFT code", "energy_above_hull_meV_per_atom": 77, "magnetic_order": "none"}, "notes_on_the_results": {"notes": ["Energies are from the valence-band top, and states are counted down to −12 eV, or −17 for Rb 4p, K 3p, Sb 5s and Sb 5p. A shell may have gaps between its marks, so its centre is a mean and needn't be a level. Weight in a distant band can pull a mark far out, and the centre too.", "The highest energy at which Rb 4p holds most of the states is −11.75 eV, and the next band begins 2.35 eV above that. The highest energy at which K 3p holds most of the states is −14.20 eV, and the next band begins 2.30 eV above that.", "The rest of the states lies in shells that aren't named, such as most elements' outer s, or in no orbital, as between the atoms. At the conduction-band bottom it is so large that the named shells are a poor description. Most metals' empty p shells aren't projected on, so their neighbours' counts and shares take in part of that weight."]}, "run_times": {"this_property": ["Our DFT code, r²SCAN+rVV10 single point with density of states (8 atoms, 5×5×5 k-mesh, 11×11×11 k-mesh for the density of states): 37 s on 16 vCPUs (Intel Xeon)."]}}